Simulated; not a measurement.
{"series": "Adsorption of the hydrogen halides on bare anatase TiO₂(101)", "what_changes": "the halogen", "about": "These values are gathered from the members' own records, and the series may have further members that aren't given here. A pair of members is compared in the methods that have both. The methods disagree on it if two put it in opposite orders, each by more than any stated margin, and it's otherwise too close to tell if one is within that margin. Signs are counted likewise. A percentage is null where the mean size is within the margin. Agreement between methods doesn't show that they're right.", "quantities": [{"quantity": "adsorption energy, in eV", "methods_and_checks": ["Plane-wave PAW DFT, with one adsorbate in a periodic slab's cell. A learned potential proposed the poses, r²SCAN+rVV10 relaxed the best, and the other functionals took its lowest structure, which they relaxed again on metals and left as it was elsewhere, so another form may be lower in them. Each value is for the lowest structure found in which the adsorbate stays whole, counted from the clean slab and the free adsorbate, and is negative for binding. A member that reacted in every start, or in effect in its lowest structure, is missing. Reactions weren't searched for and no barrier was calculated, so a member with no remark on a lower product may be only metastable too. Members can also differ in their cell, as each one's coverage shows, and unlike surfaces in their slab's thickness and in how fully they're ended."], "members": [{"member": "HF", "note": "0.9 per nm²; F bonded to the surface's Ti at 2.38 Å, hydrogen-bonded; its class is unchecked against measurements", "r²SCAN+rVV10": -0.7, "rev-vdW-DF2": -0.57, "RPBE-D3": -0.5, "HSE06-D3": -0.56, "ωB97M-V": -0.63}, {"member": "HCl", "note": "0.9 per nm²; Cl bonded to the surface's Ti at 2.85 Å, hydrogen-bonded; its class is unchecked against measurements", "r²SCAN+rVV10": -0.59, "rev-vdW-DF2": -0.49, "RPBE-D3": -0.44, "HSE06-D3": -0.57, "ωB97M-V": -0.53}, {"member": "HBr", "note": "0.9 per nm²; Br bonded to the surface's Ti at 3.02 Å; the search also met a lower product of a reaction, at -1.14 eV in r²SCAN+rVV10; its class is unchecked against measurements", "r²SCAN+rVV10": -0.44, "rev-vdW-DF2": -0.35, "RPBE-D3": -0.32, "HSE06-D3": -0.48, "ωB97M-V": -0.43}, {"member": "HI", "note": "0.9 per nm²; I bonded to the surface's Ti at 3.25 Å; the search also met a lower product of a reaction, at -1.09 eV in r²SCAN+rVV10; its class is unchecked against measurements", "r²SCAN+rVV10": -0.45, "rev-vdW-DF2": -0.37, "RPBE-D3": -0.35, "HSE06-D3": -0.56, "ωB97M-V": -0.46}], "agreement": {"margin": 0.05, "all methods": {"on_each_member's_sign": {"agree": 4, "disagree": 0}, "on_each_pair's_order": {"agree": 2, "disagree": 0, "too_close_to_tell": 4}}, "rev-vdW-DF2 against r²SCAN+rVV10": {"on_each_member's_sign": {"agree": 4, "disagree": 0}, "on_each_pair's_order": {"agree": 5, "disagree": 0, "too_close_to_tell": 1}, "mean_difference": 0.1, "mean_absolute_difference_as_percent_of_the_mean_size": 18.3, "mean_absolute_difference_in_changes_between_members_as_percent_of_their_mean_size": 17.4}, "RPBE-D3 against r²SCAN+rVV10": {"on_each_member's_sign": {"agree": 4, "disagree": 0}, "on_each_pair's_order": {"agree": 5, "disagree": 0, "too_close_to_tell": 1}, "mean_difference": 0.142, "mean_absolute_difference_as_percent_of_the_mean_size": 26.1, "mean_absolute_difference_in_changes_between_members_as_percent_of_their_mean_size": 35.9}, "HSE06-D3 against r²SCAN+rVV10": {"on_each_member's_sign": {"agree": 4, "disagree": 0}, "on_each_pair's_order": {"agree": 2, "disagree": 0, "too_close_to_tell": 4}, "mean_difference": 0.0025, "mean_absolute_difference_as_percent_of_the_mean_size": 14.2, "mean_absolute_difference_in_changes_between_members_as_percent_of_their_mean_size": 88.0}, "ωB97M-V against r²SCAN+rVV10": {"on_each_member's_sign": {"agree": 4, "disagree": 0}, "on_each_pair's_order": {"agree": 5, "disagree": 0, "too_close_to_tell": 1}, "mean_difference": 0.0325, "mean_absolute_difference_as_percent_of_the_mean_size": 6.9, "mean_absolute_difference_in_changes_between_members_as_percent_of_their_mean_size": 31.5}}}]}